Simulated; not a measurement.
{"material": "P4/mmm FePt(100) on P6₃/mmc CuAlO₂(10-10)", "family": "metals on semiconductors and insulators", "design": {"substrate": "CuAlO2 P6_3/mmc", "film": "FePt", "fit": 1}, "method": "One abrupt interface between two stoichiometric slabs in vacuum, at 0 K, with the film strained to the substrate. Indices are on the axes of each space group's standard setting. Each crystal was relaxed beforehand in r²SCAN+rVV10 in VASP. The learned potential PET-MAD ranked its faces and endings, and with D3 chose the arrangement, and but for magnetic metals and some other magnets set the film's thinning and inner displacements and each slab's far face, which DFT holds as they are. r²SCAN+rVV10 in our DFT code (PAW, 480 eV, dipole correction) relaxed up to 6 Å on each side of the interface, and the same atoms of each slab alone, for up to three pairs of endings. The values are those of the pair with the highest work of separation less the cost of its two cuts, which is the potential's less what the bare slabs gain in DFT. Band edges are those of the unstrained bulk crystals in HSE06, plus any spin–orbit shift from r²SCAN in VASP, lined up by the atoms' potentials in each slab's middle, and followed to the interface along any field there.", "check_against_measurements": {"summary": "The barriers were compared with published measurements on 249 pairs, whatever face was measured and with a pair's two barriers related by its measured gap, and were 0.45 eV off for electrons and 0.53 for holes (root mean square), with the largest misses on wide gaps. Their differences between two substrates under one metal beat predicting none, though for electrons only narrowly without the gaps of over 5 eV, but those between two metals on one substrate didn't: they were 0.44 eV off against 0.38, though 70% of those measured at 0.2 eV or more had the right sign. The works were compared with those of 62 pairs, mostly from liquid drops on ceramics or glass and then raised by 28% (the median by which the solid metals' calculated surface energies exceed their liquids' measured surface tensions), and were 0.76 J/m² too high on average, most of all on nitrides, SiC and diamond, and their differences were worse than predicting none (1.04 against 0.54 J/m²). The dipole is unchecked. Where two metals' barriers were calculated to differ by 0.65 eV or more, the measured difference was typically a third of that, so a ranking of metals is the calculation's, and may not hold in real contacts. The 25 electron barriers that were calculated at 0.6 eV or less, with 1.5 eV or more for holes, were 0.5 eV too low on average. About a fifth of the library was added after this comparison: most of its magnets, ordered alloys and semimetals, every crystal of over 24 atoms, and those with Pr, Nd or a noble gas. Eleven electron barriers with those metals, seven of them Cr's, were then 0.77 eV off, or 0.43 without Cr on BN, which was 2.2 eV too low. Three more were stopped unfinished.", "properties": {"electron barrier": {"bar": "missed, with an error in a change of substrate of 0.63 eV, against a bar of 0.40 and 1.31 for predicting no change", "least_change_taken_as_resolved": "0.65 eV"}, "hole barrier": {"bar": "missed, with an error in a change of substrate of 0.80 eV, against a bar of 0.40 and 1.71 for predicting no change", "least_change_taken_as_resolved": "0.8 eV"}}, "failed": {"a barrier's change between two metals on one substrate": "an error of 0.44 eV, against a bar of 0.40 and 0.38 for predicting no change", "work of separation": "an error in a change of 1.04 J/m², against a bar of 0.45 and 0.54 for predicting no change"}}, "known_limit": "Against measurements of liquid metals on crystals with a gap, this method's works of separation did worse than predicting no change. They are those of ideal, clean faces, and can be many times the measured ones, above all on diamond, SiC and nitrides.", "warnings": ["Nothing tests how far the two crystals would react in time, or whether this interface could be grown. Other faces, endings or oxygen contents can give very different values."], "caution": "Some of these results are doubtful; see the notes after them.", "substrate": {"formula": "CuAlO2", "space_group": "P6_3/mmc", "lattice_lengths_A": [2.834, 2.834, 11.297], "face": "(10-10)", "cells_in_the_ending": 1, "outer_planes_before_relaxing": "CuO₂, Al₂ at 0.8 Å, CuO₂ at 1.6 Å, CuO₂ at 2.5 Å", "on_the_relaxed_bare_face": "each element's outermost atom lies at a depth of 0.0 Å for Cu, 0.0 Å for O and 0.8 Å for Al", "hse06_gap_eV": 3.5, "r2scan_rvv10_gap_without_spin_orbit_coupling_eV": 2.26, "spin_orbit_coupling_included": true, "bare_ionisation_energy_eV": 6.17, "bare_electron_affinity_eV": 2.67}, "film": {"formula": "FePt", "space_group": "P4/mmm", "lattice_lengths_A": [2.727, 2.727, 3.709], "face": "(100)", "cells_in_the_ending": 1, "outer_planes_before_relaxing": "Fe, Pt at 1.4 Å, Fe at 2.7 Å", "on_the_relaxed_bare_face": "each element's outermost atom lies at a depth of 0.0 Å for Fe and 1.0 Å for Pt", "note": "The lattice lengths are the unstrained crystal's, and the bare levels the strained film's.", "bare_work_function_eV": 4.11}, "fit": "3 cells of FePt(100) on 1 of CuAlO₂(10-10), with [010] along [1-210], in 32.0 Å² and 94 atoms; the film is strained by +3.9% and +1.5% in the plane and −3.0% along its normal", "values": {"electron_barrier_eV": 1.72, "hole_barrier_eV": 1.78, "work_of_separation_J_per_m2": 1.14, "shortest_distance_across_A": 2.26, "interface_dipole_eV": -0.28}, "standard_errors": {}, "definitions": {"electron_barrier_eV": "The substrate's conduction edge less the Fermi level.", "hole_barrier_eV": "The Fermi level less the substrate's valence edge.", "work_of_separation_J_per_m2": "The energy to part the interface into two relaxed slabs, with the film still strained.", "shortest_distance_across_A": "The shortest distance between an atom of the substrate and one of the film.", "interface_dipole_eV": "How far joining raises the film's levels against the substrate's, from where a common vacuum level puts them."}, "search": ["the learned potential PET-MAD, with D3's dispersion, relaxed 32 placings of 2 pairs of endings, and has a work of separation of 2.45 J/m² for this one", "CuAlO₂ ends, before relaxing and in one cell of its face, in CuO₂, Al₂ at 0.8 Å, CuO₂ at 1.6 Å, CuO₂ at 2.5 Å", "FePt ends, before relaxing and in one cell of its face, in Fe, Pt at 1.4 Å, Fe at 2.7 Å", "FePt's (100) is (110) on the fcc-like axes that are often used for it", "the potential has no spin, and was given Cr in place of Fe", "in the search, ferromagnetic FePt kept its bulk's structure throughout"], "other_endings": ["in the same DFT with FePt ending in Pt, Fe at 1.4 Å, Pt at 2.7 Å, which ranks 0.28 J/m² behind: electron barrier 1.35 eV, hole barrier 2.15 eV, dipole +0.54 eV and work of separation 1.27 J/m², with a bare work function of 4.56 eV for FePt and Pt–O nearest across (its joined cell's furthest atom, of Cu, moved 0.73 Å)"], "bonding": "shortest distance across 2.26 Å (Fe–O, the film's atom first); contacts within 1.17 times their covalent radii and 0.7 Å of both atoms' shortest: Fe–O 12.5 per nm² at 2.26–2.27 Å, Fe–Cu 18.7 per nm² at 2.54–2.89 Å, Pt–Cu 3.1 per nm² at 2.70 Å, Fe–Al 6.2 per nm² at 2.86 Å", "structure": {"cell_A": [[2.834, 0.0, 0.0], [0.0, 11.297, 0.0], [0.0, 0.0, 46.08]], "symbols": "Cu O O Al Al Cu O O Cu O O Al Al Cu O O Cu O O Al Al Cu O O Cu O O Al Al Cu O O Cu O O Al Al Cu O O Cu O O Al Al Cu O O Cu O O Al Al Cu O O Cu O O Al Al Cu O O Pt Fe Pt Fe Pt Fe Pt Fe Pt Fe Pt Fe Pt Fe Pt Fe Pt Fe Pt Fe Pt Fe Pt Fe Pt Fe Pt Fe Pt Fe", "substrate_atoms": 64, "positions_from_the_learned_potential_A": [[0.0, 2.82, 6.88], [2.83, 0.96, 6.91], [2.83, 4.68, 6.91], [1.42, 0.2, 7.73], [1.42, 5.44, 7.73], [2.83, 8.47, 8.54], [2.83, 10.34, 8.44], [2.83, 6.6, 8.44], [1.42, 2.82, 9.41], [1.42, 0.97, 9.41], [1.42, 4.68, 9.41], [2.83, 11.27, 10.17], [2.83, 5.67, 10.17], [1.42, 8.47, 10.98], [1.42, 10.32, 10.99], [1.42, 6.62, 10.99], [0.0, 2.82, 11.82], [0.0, 0.96, 11.82], [2.83, 4.69, 11.82], [1.42, 0.0, 12.64], [1.42, 5.65, 12.64], [2.83, 8.47, 13.45], [2.83, 10.33, 13.45], [2.83, 6.61, 13.45], [1.42, 2.82, 14.27], [1.42, 0.96, 14.27], [1.42, 4.69, 14.27], [0.0, 0.0, 15.09], [0.0, 5.65, 15.09], [1.42, 8.47, 15.91], [1.42, 10.33, 15.91], [1.42, 6.61, 15.91], [0.0, 2.82, 16.73], [0.0, 0.96, 16.73], [0.0, 4.69, 16.73], [1.42, 0.0, 17.54], [1.42, 5.65, 17.54], [2.83, 8.47, 18.36], [2.83, 10.33, 18.36], [2.83, 6.61, 18.36], [1.42, 2.82, 19.18], [1.42, 0.96, 19.18], [1.42, 4.69, 19.18], [0.0, 0.0, 20.0], [0.0, 5.65, 20.0], [1.42, 8.47, 20.84], [1.42, 10.33, 20.84], [1.42, 6.62, 20.84], [0.0, 2.82, 21.57], [0.0, 0.96, 21.63], [0.0, 4.68, 21.63], [1.42, 0.03, 22.44], [1.42, 5.62, 22.44], [0.0, 8.47, 23.41], [0.0, 10.35, 23.32], [0.0, 6.6, 23.32], [1.43, 2.83, 25.28], [1.42, 1.07, 24.04], [1.42, 4.59, 24.04], [0.0, 0.18, 24.82], [0.0, 5.48, 24.82], [1.42, 8.48, 26.0], [1.42, 10.59, 25.8], [1.42, 6.36, 25.8], [1.43, 0.94, 39.2], [0.01, 2.82, 37.88], [1.43, 0.94, 36.55], [0.01, 2.82, 35.23], [1.43, 0.94, 33.91], [0.01, 2.82, 32.59], [1.43, 0.94, 31.26], [0.01, 2.82, 29.94], [1.43, 0.94, 28.62], [0.01, 2.82, 27.29], [1.43, 8.47, 39.2], [0.01, 10.36, 37.88], [1.43, 8.47, 36.55], [0.01, 10.36, 35.23], [1.43, 8.47, 33.91], [0.01, 10.36, 32.59], [1.43, 8.47, 31.26], [0.01, 10.36, 29.94], [1.43, 8.47, 28.62], [0.01, 10.36, 27.29], [1.43, 4.71, 39.2], [0.01, 6.59, 37.88], [1.43, 4.71, 36.55], [0.01, 6.59, 35.23], [1.43, 4.71, 33.91], [0.01, 6.59, 32.59], [1.43, 4.71, 31.26], [0.01, 6.59, 29.94], [1.43, 4.71, 28.62], [0.01, 6.59, 27.29]], "relaxed_positions_A": [[0.0, 2.82, 6.88], [2.83, 0.96, 6.91], [2.83, 4.68, 6.91], [1.42, 0.2, 7.73], [1.42, 5.44, 7.73], [2.83, 8.47, 8.54], [2.83, 10.34, 8.44], [2.83, 6.6, 8.44], [1.42, 2.82, 9.41], [1.42, 0.97, 9.41], [1.42, 4.68, 9.41], [2.83, 11.27, 10.17], [2.83, 5.67, 10.17], [1.42, 8.47, 10.98], [1.42, 10.32, 10.99], [1.42, 6.62, 10.99], [0.0, 2.82, 11.82], [0.0, 0.96, 11.82], [2.83, 4.69, 11.82], [1.42, 0.0, 12.64], [1.42, 5.65, 12.64], [2.83, 8.47, 13.45], [2.83, 10.33, 13.45], [2.83, 6.61, 13.45], [1.42, 2.82, 14.27], [1.42, 0.96, 14.27], [1.42, 4.69, 14.27], [0.0, 0.0, 15.09], [0.0, 5.65, 15.09], [1.42, 8.47, 15.91], [1.42, 10.33, 15.91], [1.42, 6.61, 15.91], [0.0, 2.82, 16.73], [0.0, 0.96, 16.73], [0.0, 4.69, 16.73], [1.42, 0.0, 17.54], [1.42, 5.65, 17.54], [2.83, 8.47, 18.36], [2.83, 10.33, 18.36], [2.83, 6.61, 18.36], [1.42, 2.82, 19.18], [1.42, 0.96, 19.18], [1.42, 4.69, 19.18], [0.0, 0.0, 20.0], [0.0, 5.65, 20.0], [1.42, 8.47, 20.82], [1.42, 10.34, 20.82], [1.42, 6.61, 20.82], [0.0, 2.82, 21.55], [0.0, 0.98, 21.63], [0.0, 4.67, 21.63], [1.42, 0.05, 22.45], [1.42, 5.6, 22.45], [0.0, 8.47, 23.29], [0.0, 10.34, 23.26], [0.0, 6.61, 23.26], [1.42, 2.83, 25.29], [1.42, 1.01, 24.12], [1.42, 4.64, 24.12], [0.0, 0.02, 24.82], [0.0, 5.63, 24.83], [1.42, 8.47, 25.9], [1.42, 10.45, 25.77], [1.42, 6.5, 25.77], [1.42, 0.94, 39.28], [0.01, 2.83, 37.96], [1.42, 0.94, 36.63], [0.01, 2.83, 35.31], [1.42, 0.94, 33.99], [0.01, 2.83, 32.67], [1.42, 0.93, 31.3], [0.01, 2.82, 30.03], [1.42, 1.01, 28.58], [0.01, 2.82, 27.39], [1.42, 8.47, 39.28], [0.01, 10.36, 37.96], [1.42, 8.47, 36.63], [0.01, 10.36, 35.31], [1.42, 8.47, 33.99], [0.01, 10.36, 32.67], [1.42, 8.47, 31.31], [0.01, 10.36, 29.98], [1.42, 8.47, 28.6], [0.01, 10.39, 27.53], [1.42, 4.71, 39.28], [0.01, 6.59, 37.96], [1.42, 4.71, 36.63], [0.01, 6.59, 35.31], [1.42, 4.71, 33.99], [0.01, 6.59, 32.67], [1.42, 4.72, 31.3], [0.01, 6.58, 29.98], [1.42, 4.64, 28.58], [0.01, 6.56, 27.53]], "largest_force_eV_per_A": 0.047}, "notes_on_the_results": {"warnings": ["The joined cell has rearranged, moving an atom of Cu in CuAlO₂ by 1.2 Å, and another search could end elsewhere."]}, "run_times": ["structure search with the learned potential PET-MAD and D3 (94 atoms): 228 s on 16 vCPUs (AMD EPYC).", "r²SCAN+rVV10 potentials and edges of a bulk crystal in our DFT code (8 atoms): 6 s on 16 vCPUs (Intel Xeon).", "HSE06 band edges of a bulk crystal in our DFT code (8 atoms): 10 s on 16 vCPUs (Intel Xeon).", "r²SCAN+rVV10 relaxation of a slab in our DFT code, 5 runs (30 to 94 atoms): 36 to 1,568 s each on 16 vCPUs (AMD EPYC, Intel Xeon).", "r²SCAN+rVV10 single point of a slab in our DFT code, 2 runs (94 atoms): 266 to 300 s each on 60 vCPUs (AMD EPYC).", "r²SCAN+rVV10 single point of a slab in our DFT code, 3 runs (30 to 64 atoms): 26 to 118 s each on 16 vCPUs (AMD EPYC, Intel Xeon)."]}